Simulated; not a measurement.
{"material": "P-4m2 Si₃Ge(112) [diamond structure (110)] on Ia-3 La₂O₃(110)", "family": "junctions of semiconductors and insulators", "design": {"substrate": "La2O3 Ia-3", "film": "Si3Ge", "fit": 1}, "method": "One abrupt interface between two stoichiometric slabs in vacuum, at 0 K, with the film strained to the substrate. Indices are on the axes of each space group's standard setting. Each crystal was relaxed beforehand in r²SCAN+rVV10 in VASP. The learned potential PET-MAD ranked its faces and endings, and with D3 chose the arrangement, and but for magnetic metals and some other magnets set the film's thinning and inner displacements and each slab's far face, which DFT holds as they are. r²SCAN+rVV10 in our DFT code (PAW, 480 eV, dipole correction) relaxed up to 6 Å on each side of the interface, and the same atoms of each slab alone, for up to three pairs of endings. The values are those of the pair with the highest work of separation less the cost of its two cuts, which is the potential's less what the bare slabs gain in DFT. Band edges are those of the unstrained bulk crystals in HSE06, plus any spin–orbit shift from r²SCAN in VASP, lined up by the atoms' potentials in each slab's middle, and followed to the interface along any field there.", "check_against_measurements": {"summary": "The valence offsets were compared with published measurements on 103 pairs, whatever face was measured, and the conduction offsets on 40, many of them derived from measured gaps. They were 0.91 and 0.93 eV off (root mean square). Half of the valence offsets were within 0.38 eV, but 19 missed by over 1 eV, and the worst by 3.9 eV. Sorted afterwards, those with a face that is said to be made neutral by a partly filled plane, or with a warning of a field, did no better than predicting no change, and those with a gap of over 6 eV were about 1.2 eV off. The work and the dipole are unchecked. About a fifth of the library was added after this comparison: most of its magnets, ordered alloys and semimetals, every crystal of over 24 atoms, and those with Pr, Nd or a noble gas.", "properties": {"valence offset": {"bar": "missed, with a mean error in a change of 0.92 eV, against a bar of 0.35 and 1.76 for predicting no change", "least_change_taken_as_resolved": "0.95 eV"}, "conduction offset": {"bar": "missed, with a mean error in a change of 0.70 eV, against a bar of 0.35 and 1.42 for predicting no change", "least_change_taken_as_resolved": "0.95 eV"}}}, "warnings": ["Only those faces of La₂O₃ that have small cells were tried, so it may have one of lower energy.", "Si₃Ge is a small ordered cell, which stands for a crystal whose mixed atoms are usually disordered. Its gap and band edges may differ from a random one's by a few tenths of an eV.", "Nothing tests how far the two crystals would react in time, or whether this interface could be grown. Other faces, endings or oxygen contents can give very different values."], "caution": "Some of these results are doubtful; see the notes after them.", "substrate": {"formula": "La2O3", "space_group": "Ia-3", "lattice_lengths_A": [11.335, 11.335, 11.335], "face": "(110)", "cells_in_the_ending": 1, "outer_planes_before_relaxing": "La₃O₄, LaO₂ at 0.4 Å, LaO₃ at 2.0 Å, La₃O₃ at 2.4 Å", "on_the_relaxed_bare_face": "each element's outermost atom lies at a depth of 0.0 Å for La and 0.0 Å for O", "hse06_gap_eV": 4.91, "r2scan_rvv10_gap_without_spin_orbit_coupling_eV": 3.78, "spin_orbit_coupling_included": true, "bare_ionisation_energy_eV": 5.04, "bare_electron_affinity_eV": 0.13}, "film": {"formula": "Si3Ge", "space_group": "P-4m2", "lattice_lengths_A": [3.868, 3.868, 5.496], "face": "(112)", "cells_in_the_ending": 1, "outer_planes_before_relaxing": "Si₃Ge, Si₃Ge at 2.0 Å", "on_the_relaxed_bare_face": "each element's outermost atom lies at a depth of 0.0 Å for Ge and 0.3 Å for Si", "note": "The lattice lengths are the unstrained crystal's, and the bare levels the strained film's.", "hse06_gap_eV": 0.82, "r2scan_rvv10_gap_without_spin_orbit_coupling_eV": 0.47, "spin_orbit_coupling_included": true, "bare_ionisation_energy_eV": 5.43, "bare_electron_affinity_eV": 4.6}, "fit": "2 cells of Si₃Ge(112) on 1 of La₂O₃(110), with [02-1] along [1-1-1], in 90.8 Å² and 204 atoms; the film is strained by +3.6% and +3.4% in the plane and −1.7% along its normal", "values": {"valence_offset_eV": 3.14, "conduction_offset_eV": -0.94, "work_of_separation_J_per_m2": 1.94, "shortest_distance_across_A": 1.69, "interface_dipole_eV": 3.53, "alignment": "straddling (type I), with the lower conduction edge in Si₃Ge and the higher valence edge in Si₃Ge"}, "standard_errors": {"work_of_separation_J_per_m2": 0.05, "valence_offset_eV": 0.31, "conduction_offset_eV": 0.31, "interface_dipole_eV": 0.38, "shortest_distance_across_A": 0.01}, "definitions": {"valence_offset_eV": "The film's valence edge less the substrate's.", "conduction_offset_eV": "The film's conduction edge less the substrate's.", "work_of_separation_J_per_m2": "The energy to part the interface into two relaxed slabs, with the film still strained.", "shortest_distance_across_A": "The shortest distance between an atom of the substrate and one of the film.", "interface_dipole_eV": "How far joining raises the film's levels against the substrate's, from where a common vacuum level puts them.", "standard_errors": "Rough allowances for tied endings, a field in a slab, charge in r²SCAN's bands or a semimetal's gap on the k-mesh. They aren't statistical, and leave out the method's own error."}, "search": ["the learned potential PET-MAD, with D3's dispersion, relaxed 64 placings of 2 pairs of endings, and has a work of separation of 1.91 J/m² for this one", "La₂O₃ ends, before relaxing and in one cell of its face, in La₃O₄, LaO₂ at 0.4 Å, LaO₃ at 2.0 Å, La₃O₃ at 2.4 Å", "Si₃Ge ends, before relaxing and in one cell of its face, in Si₃Ge, Si₃Ge at 2.0 Å", "Si₃Ge's indices are on its ordered cell's axes, and its (112) is the (110) face of its parent diamond structure", "the far face of Si₃Ge, away from the interface, is capped with hydrogen, which the count of atoms includes"], "other_endings": ["in the same DFT with La₂O₃ ending in LaO₃, La₃O₃ at 0.4 Å, La₃O₄ at 2.2 Å, LaO₂ at 2.5 Å, which ranks 0.09 J/m² behind: valence offset +2.52 eV, conduction offset −1.57 eV, dipole +2.78 eV and work of separation 1.85 J/m², with a bare ionisation energy of 5.17 eV for La₂O₃ and Si–O nearest across (its joined cell's furthest atom, of O, moved 0.76 Å)", "another pair of endings ties with the first, in this ranking or in the potential's alone, so its values could have come first"], "bonding": "shortest distance across 1.69 Å (Si–O, the film's atom first); contacts within 1.17 times their covalent radii and 0.7 Å of both atoms' shortest: Si–O 4.4 per nm² at 1.69–1.73 Å, Si–La 2.2 per nm² at 3.00–3.08 Å, Ge–La 4.4 per nm² at 3.08–3.71 Å", "structure": {"cell_A": [[9.816, 0.0, 0.0], [-3.272, 9.255, 0.0], [0.0, 0.0, 56.0]], "symbols": "O La O O La La O O La O La O O O La La O O O La O La O O La La O O La O La O O O La La O O O La O La O O La La O O La O La O O O La La O O O La O La O O La La O O La O La O O O La La O O O La O La O O La La O O La O La O O O La La O O O La Si Ge Si Si Si Ge Si Si Si Ge Si Si Si Ge Si Si Si Ge Si Si Si Ge Si Si Si Ge Si Si Si Ge Si Si Si Ge Si Si Si Ge Si Si Si Ge Si Si Si Ge Si Si H H H H Si Ge Si Si Si Ge Si Si Si Ge Si Si Si Ge Si Si Si Ge Si Si Si Ge Si Si Si Ge Si Si Si Ge Si Si Si Ge Si Si Si Ge Si Si Si Ge Si Si Si Ge Si Si H H H H", "substrate_atoms": 100, "positions_from_the_learned_potential_A": [[0.89, 4.56, 6.96], [4.71, 0.27, 7.01], [4.1, 2.51, 7.03], [7.11, 6.4, 7.16], [1.66, 2.4, 7.25], [4.95, 6.99, 7.22], [2.65, 7.5, 7.24], [-0.66, 2.12, 7.5], [-1.37, 4.48, 7.4], [2.57, 0.05, 7.57], [1.82, 5.77, 8.73], [5.63, 8.33, 8.9], [5.63, 0.94, 8.99], [4.32, 5.66, 8.94], [4.75, 3.27, 9.12], [-1.8, 7.83, 9.02], [7.13, 3.61, 9.22], [2.26, 3.37, 9.27], [-0.55, 5.78, 9.22], [8.03, 1.32, 9.33], [-0.79, 9.17, 10.82], [4.72, 7.08, 10.91], [2.24, 6.9, 10.88], [-0.53, 2.46, 11.04], [-1.62, 4.64, 11.12], [4.9, 0.01, 11.12], [7.09, 6.81, 11.17], [4.31, 2.36, 11.33], [1.83, 2.19, 11.33], [7.34, 0.05, 11.41], [-1.45, 7.97, 12.87], [7.1, 3.46, 12.94], [4.31, 5.95, 12.96], [-0.55, 5.64, 13.03], [1.82, 6.05, 13.1], [8.37, 1.42, 13.1], [2.23, 3.67, 13.17], [0.9, 8.36, 13.24], [0.9, 0.9, 13.26], [4.72, 3.6, 13.33], [4.17, 9.25, 14.8], [7.99, 4.76, 14.87], [-2.49, 7.17, 14.89], [4.06, 2.02, 15.01], [4.91, 6.94, 15.1], [1.64, 2.31, 15.1], [-0.78, 2.61, 15.19], [2.49, 6.72, 15.31], [1.82, 9.12, 15.33], [5.65, 4.64, 15.4], [8.37, 1.02, 16.88], [2.38, 3.73, 16.95], [-0.9, 5.52, 16.96], [1.04, 0.95, 17.04], [-1.82, 7.83, 17.11], [4.72, 3.21, 17.11], [0.55, 8.24, 17.17], [5.5, 7.94, 17.25], [5.99, 1.17, 17.26], [1.45, 5.92, 17.33], [5.76, 4.56, 18.81], [1.45, 2.45, 18.88], [8.77, 2.27, 18.9], [2.72, 7.07, 19.02], [4.91, 0.0, 19.11], [-1.64, 4.63, 19.11], [3.82, 2.18, 19.2], [-2.23, 6.98, 19.32], [5.09, 6.81, 19.34], [0.78, 4.7, 19.41], [5.07, 3.34, 20.94], [0.54, 8.11, 20.96], [1.05, 1.34, 21.0], [5.95, 1.03, 21.09], [8.33, 1.39, 21.06], [1.8, 6.03, 21.07], [5.5, 8.3, 21.16], [7.48, 3.75, 21.24], [4.15, 5.57, 21.23], [-1.84, 8.24, 21.28], [0.81, 4.59, 22.84], [4.65, 0.14, 22.89], [3.91, 2.43, 22.9], [7.3, 6.68, 23.08], [1.56, 2.26, 23.18], [4.83, 6.92, 23.08], [2.44, 7.31, 23.13], [9.06, 1.76, 23.31], [-1.57, 4.47, 23.33], [-0.98, 9.16, 23.38], [1.81, 5.72, 24.77], [5.6, 8.3, 25.35], [5.48, 0.89, 25.27], [3.99, 5.23, 24.24], [4.68, 3.29, 25.09], [-1.88, 7.86, 25.03], [6.75, 3.05, 24.17], [2.24, 3.46, 25.41], [-0.61, 5.91, 25.46], [7.85, 1.27, 25.15], [1.95, 6.51, 47.76], [2.87, 4.28, 47.75], [-0.43, 6.61, 47.73], [5.29, 4.22, 47.73], [-1.3, 5.39, 45.91], [2.84, 7.73, 45.91], [6.11, 5.43, 45.88], [2.02, 3.06, 45.88], [5.25, 4.25, 44.01], [-0.43, 6.57, 44.0], [2.83, 4.26, 43.99], [2.02, 6.53, 43.98], [1.98, 3.11, 42.1], [6.11, 5.43, 42.08], [2.83, 7.71, 42.1], [-1.25, 5.36, 42.08], [1.98, 6.57, 40.19], [2.84, 4.27, 40.18], [-0.43, 6.55, 40.19], [5.3, 4.2, 40.17], [-1.28, 5.41, 38.29], [2.85, 7.73, 38.27], [6.12, 5.39, 38.28], [2.03, 3.04, 38.27], [5.27, 4.25, 36.38], [-0.41, 6.57, 36.37], [2.85, 4.23, 36.38], [2.04, 6.5, 36.36], [2.01, 3.08, 34.48], [6.14, 5.41, 34.46], [2.86, 7.69, 34.47], [-1.22, 5.34, 34.46], [2.01, 6.55, 32.57], [2.88, 4.25, 32.55], [-0.4, 6.53, 32.56], [5.33, 4.18, 32.55], [-1.26, 5.38, 30.67], [2.89, 7.73, 30.68], [6.14, 5.38, 30.66], [2.07, 3.03, 30.61], [5.34, 4.27, 28.71], [-0.35, 6.6, 28.81], [2.92, 4.24, 28.74], [2.08, 6.48, 28.81], [1.92, 2.95, 26.99], [2.73, 0.7, 26.86], [2.88, 7.62, 26.96], [-1.17, 5.31, 26.96], [2.4, 7.17, 49.03], [2.4, 3.59, 49.04], [-0.91, 5.99, 49.01], [5.74, 4.86, 49.0], [8.49, 1.89, 47.76], [6.14, 8.91, 47.75], [6.11, 1.98, 47.73], [-1.26, 8.85, 47.73], [5.24, 0.76, 45.91], [-0.43, 3.1, 45.91], [2.84, 0.8, 45.88], [5.29, 7.69, 45.88], [-1.3, 8.88, 44.01], [6.11, 1.95, 44.0], [6.1, 8.88, 43.99], [8.57, 1.9, 43.98], [5.25, 7.73, 42.1], [2.84, 0.8, 42.08], [-0.44, 3.09, 42.1], [5.29, 0.74, 42.08], [8.53, 1.94, 40.19], [6.12, 8.9, 40.18], [6.11, 1.92, 40.19], [-1.25, 8.83, 40.17], [5.26, 0.78, 38.29], [-0.42, 3.11, 38.27], [2.85, 0.76, 38.28], [5.31, 7.67, 38.27], [-1.27, 8.87, 36.38], [6.13, 1.94, 36.37], [6.13, 8.86, 36.38], [8.59, 1.88, 36.36], [5.28, 7.71, 34.48], [2.87, 0.78, 34.46], [-0.41, 3.07, 34.47], [5.32, 0.71, 34.46], [8.56, 1.92, 32.57], [6.15, 8.87, 32.55], [6.14, 1.9, 32.56], [-1.21, 8.81, 32.55], [5.29, 0.78, 30.63], [-0.4, 3.08, 30.65], [2.88, 0.76, 30.69], [5.33, 7.66, 30.62], [-1.27, 8.86, 28.83], [6.11, 1.93, 28.63], [6.15, 8.88, 28.75], [8.56, 1.86, 28.76], [5.24, 7.64, 26.91], [6.23, 5.43, 26.77], [-0.41, 3.09, 26.97], [5.12, 0.46, 26.87], [-0.87, 2.54, 49.03], [5.68, 8.22, 49.04], [5.64, 1.36, 49.01], [2.47, 0.23, 49.0]], "relaxed_positions_A": [[0.89, 4.56, 6.96], [4.71, 0.27, 7.01], [4.1, 2.51, 7.03], [7.11, 6.4, 7.16], [1.66, 2.4, 7.25], [4.95, 6.99, 7.22], [2.65, 7.5, 7.24], [-0.66, 2.12, 7.5], [-1.37, 4.48, 7.4], [2.57, 0.05, 7.57], [1.82, 5.77, 8.73], [5.63, 8.33, 8.9], [5.63, 0.94, 8.99], [4.32, 5.66, 8.94], [4.75, 3.27, 9.12], [-1.8, 7.83, 9.02], [7.13, 3.61, 9.22], [2.26, 3.37, 9.27], [-0.55, 5.78, 9.22], [8.03, 1.32, 9.33], [-0.79, 9.17, 10.82], [4.72, 7.08, 10.91], [2.24, 6.9, 10.88], [-0.53, 2.46, 11.04], [-1.62, 4.64, 11.12], [4.9, 0.01, 11.12], [7.09, 6.81, 11.17], [4.31, 2.36, 11.33], [1.83, 2.19, 11.33], [7.34, 0.05, 11.41], [-1.45, 7.97, 12.87], [7.1, 3.46, 12.94], [4.31, 5.95, 12.96], [-0.55, 5.64, 13.03], [1.82, 6.05, 13.1], [8.37, 1.42, 13.1], [2.23, 3.67, 13.17], [0.9, 8.36, 13.24], [0.9, 0.9, 13.26], [4.72, 3.6, 13.33], [4.17, 9.25, 14.8], [7.99, 4.76, 14.87], [-2.49, 7.17, 14.89], [4.06, 2.02, 15.01], [4.91, 6.94, 15.1], [1.64, 2.31, 15.1], [-0.78, 2.61, 15.19], [2.49, 6.72, 15.31], [1.82, 9.12, 15.33], [5.65, 4.64, 15.4], [8.37, 1.02, 16.88], [2.38, 3.73, 16.95], [-0.9, 5.52, 16.96], [1.04, 0.95, 17.04], [-1.82, 7.83, 17.11], [4.72, 3.21, 17.11], [0.55, 8.24, 17.17], [5.5, 7.94, 17.25], [5.99, 1.17, 17.26], [1.45, 5.92, 17.33], [5.76, 4.56, 18.81], [1.45, 2.45, 18.88], [8.77, 2.27, 18.9], [2.72, 7.07, 19.02], [4.91, 0.0, 19.11], [-1.64, 4.63, 19.11], [3.82, 2.18, 19.2], [-2.23, 6.98, 19.32], [5.09, 6.81, 19.34], [0.78, 4.7, 19.41], [5.09, 3.34, 20.97], [0.54, 8.11, 20.97], [1.04, 1.34, 21.0], [5.97, 1.03, 21.07], [8.35, 1.41, 21.09], [1.81, 6.04, 21.09], [5.5, 8.3, 21.17], [7.49, 3.77, 21.24], [4.16, 5.56, 21.22], [-1.84, 8.24, 21.31], [0.8, 4.61, 22.86], [4.66, 0.16, 22.9], [3.9, 2.42, 22.87], [7.31, 6.69, 23.09], [1.57, 2.27, 23.19], [4.84, 6.93, 23.11], [2.45, 7.32, 23.13], [9.08, 1.77, 23.35], [-1.58, 4.46, 23.37], [-0.97, 9.17, 23.4], [1.82, 5.72, 24.77], [5.61, 8.29, 25.36], [5.46, 0.89, 25.3], [3.98, 5.2, 24.2], [4.69, 3.29, 25.13], [-1.86, 7.87, 25.06], [6.7, 3.0, 24.11], [2.23, 3.45, 25.41], [-0.62, 5.89, 25.47], [7.84, 1.26, 25.16], [1.95, 6.51, 47.79], [2.87, 4.28, 47.77], [-0.43, 6.61, 47.76], [5.29, 4.22, 47.76], [-1.3, 5.39, 45.94], [2.84, 7.73, 45.93], [6.11, 5.42, 45.91], [2.02, 3.06, 45.9], [5.25, 4.25, 44.03], [-0.43, 6.57, 44.02], [2.83, 4.25, 44.02], [2.02, 6.53, 44.01], [1.98, 3.1, 42.13], [6.11, 5.43, 42.11], [2.83, 7.71, 42.12], [-1.25, 5.36, 42.11], [1.99, 6.57, 40.22], [2.85, 4.27, 40.21], [-0.43, 6.55, 40.22], [5.3, 4.2, 40.2], [-1.28, 5.41, 38.31], [2.85, 7.73, 38.3], [6.12, 5.39, 38.31], [2.04, 3.04, 38.29], [5.27, 4.25, 36.41], [-0.41, 6.57, 36.39], [2.86, 4.23, 36.4], [2.04, 6.5, 36.39], [2.01, 3.08, 34.5], [6.14, 5.41, 34.49], [2.86, 7.69, 34.5], [-1.22, 5.34, 34.48], [2.02, 6.55, 32.6], [2.88, 4.24, 32.58], [-0.4, 6.53, 32.59], [5.33, 4.18, 32.58], [-1.26, 5.38, 30.69], [2.89, 7.73, 30.71], [6.14, 5.38, 30.68], [2.07, 3.03, 30.64], [5.34, 4.26, 28.74], [-0.35, 6.59, 28.81], [2.91, 4.24, 28.74], [2.08, 6.48, 28.86], [1.9, 2.95, 26.99], [2.72, 0.7, 26.91], [2.86, 7.6, 26.98], [-1.17, 5.3, 26.98], [2.41, 7.17, 49.05], [2.41, 3.59, 49.07], [-0.9, 5.99, 49.04], [5.75, 4.86, 49.03], [8.49, 1.89, 47.79], [6.14, 8.91, 47.77], [6.11, 1.98, 47.76], [-1.26, 8.85, 47.76], [5.24, 0.76, 45.94], [-0.43, 3.1, 45.93], [2.84, 0.8, 45.91], [5.29, 7.69, 45.9], [-1.29, 8.88, 44.03], [6.11, 1.94, 44.02], [6.11, 8.88, 44.02], [8.57, 1.9, 44.01], [5.25, 7.73, 42.13], [2.84, 0.8, 42.11], [-0.44, 3.09, 42.12], [5.29, 0.73, 42.11], [8.53, 1.94, 40.22], [6.12, 8.89, 40.21], [6.11, 1.92, 40.22], [-1.24, 8.83, 40.2], [5.26, 0.78, 38.31], [-0.42, 3.1, 38.3], [2.85, 0.76, 38.31], [5.31, 7.66, 38.29], [-1.27, 8.87, 36.41], [6.13, 1.94, 36.39], [6.13, 8.85, 36.4], [8.59, 1.87, 36.39], [5.28, 7.71, 34.5], [2.87, 0.78, 34.49], [-0.41, 3.06, 34.5], [5.32, 0.71, 34.48], [8.56, 1.92, 32.6], [6.15, 8.87, 32.58], [6.14, 1.9, 32.59], [-1.21, 8.8, 32.58], [5.29, 0.77, 30.65], [-0.4, 3.09, 30.69], [2.87, 0.76, 30.71], [5.32, 7.66, 30.65], [-1.28, 8.84, 28.87], [6.1, 1.92, 28.64], [6.13, 8.87, 28.75], [8.55, 1.87, 28.81], [5.23, 7.64, 26.92], [6.23, 5.42, 26.79], [-0.43, 3.07, 26.99], [5.11, 0.45, 26.89], [-0.87, 2.54, 49.05], [5.68, 8.22, 49.07], [5.64, 1.36, 49.04], [2.47, 0.23, 49.03]], "largest_force_eV_per_A": 0.025}, "notes_on_the_results": {"warnings": ["The joined cell has rearranged, moving an atom of O in La₂O₃ by 1.3 Å, and another search could end elsewhere."]}, "run_times": ["structure search with the learned potential PET-MAD and D3 (204 atoms): 753 s on 16 vCPUs (AMD EPYC).", "r²SCAN+rVV10 potentials and edges of a bulk crystal in our DFT code, 2 runs (4 to 40 atoms): 4 to 14 s each on 16 vCPUs (AMD EPYC).", "HSE06 band edges of a bulk crystal in our DFT code (40 atoms): 18 s on 60 vCPUs (AMD EPYC).", "HSE06 band edges of a bulk crystal in our DFT code (4 atoms): 7 s on 16 vCPUs (AMD EPYC).", "r²SCAN+rVV10 relaxation of a slab in our DFT code, 5 runs (100 to 204 atoms): 110 to 1,585 s each on 16 vCPUs (AMD EPYC).", "r²SCAN+rVV10 single point of a slab in our DFT code, 5 runs (100 to 204 atoms): 30 to 271 s each on 16 vCPUs (AMD EPYC)."]}